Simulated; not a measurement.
{"material": "R-3m RbSmSe₂(0001) on P-3m1 ZrS₂(0001)", "family": "junctions of semiconductors and insulators", "design": {"substrate": "ZrS2", "film": "RbSmSe2", "fit": 1}, "method": "One abrupt interface between two stoichiometric slabs in vacuum, at 0 K, with the film strained to the substrate. Indices are on the axes of each space group's standard setting. Each crystal was relaxed beforehand in r²SCAN+rVV10 in VASP. The learned potential PET-MAD ranked its faces and endings, and with D3 chose the arrangement, and but for magnetic metals and some other magnets set the film's thinning and inner displacements and each slab's far face, which DFT holds as they are. r²SCAN+rVV10 in our DFT code (PAW, 480 eV, dipole correction) relaxed up to 6 Å on each side of the interface, and the same atoms of each slab alone, for up to three pairs of endings. The values are those of the pair with the highest work of separation less the cost of its two cuts, which is the potential's less what the bare slabs gain in DFT. Band edges are those of the unstrained bulk crystals in HSE06, plus any spin–orbit shift from r²SCAN in VASP, lined up by the atoms' potentials in each slab's middle, and followed to the interface along any field there.", "check_against_measurements": {"summary": "The valence offsets were compared with published measurements on 103 pairs, whatever face was measured, and the conduction offsets on 40, many of them derived from measured gaps. They were 0.91 and 0.93 eV off (root mean square). Half of the valence offsets were within 0.38 eV, but 19 missed by over 1 eV, and the worst by 3.9 eV. Sorted afterwards, those with a face that is said to be made neutral by a partly filled plane, or with a warning of a field, did no better than predicting no change, and those with a gap of over 6 eV were about 1.2 eV off. The work and the dipole are unchecked. About a fifth of the library was added after this comparison: most of its magnets, ordered alloys and semimetals, every crystal of over 24 atoms, and those with Pr, Nd or a noble gas.", "properties": {"valence offset": {"bar": "missed, with a mean error in a change of 0.92 eV, against a bar of 0.35 and 1.76 for predicting no change", "least_change_taken_as_resolved": "0.95 eV"}, "conduction offset": {"bar": "missed, with a mean error in a change of 0.70 eV, against a bar of 0.35 and 1.42 for predicting no change", "least_change_taken_as_resolved": "0.95 eV"}}}, "known_limit": "Where our DFT code holds a lanthanide's 4f shell in the core, it uses pslibrary's PAW files with an added f projector. That projector was set by agreement with VASP, so a repeat in VASP isn't wholly independent.", "warnings": ["The 4f electrons of Sm are held in the core, as for a trivalent atom, by pslibrary's PAW files with an added f projector that was set by agreement with VASP.", "Nothing tests how far the two crystals would react in time, or whether this interface could be grown. Other faces, endings or oxygen contents can give very different values."], "caution": "Some of these results are doubtful; see the notes after them.", "substrate": {"formula": "ZrS2", "space_group": "P-3m1", "lattice_lengths_A": [3.678, 3.678, 5.856], "face": "(0001)", "cells_in_the_ending": 1, "outer_planes_before_relaxing": "S, Zr at 1.4 Å, S at 2.9 Å", "on_the_relaxed_bare_face": "each element's outermost atom lies at a depth of 0.0 Å for S and 1.4 Å for Zr", "hse06_gap_eV": 1.67, "r2scan_rvv10_gap_without_spin_orbit_coupling_eV": 1.17, "spin_orbit_coupling_included": true, "bare_ionisation_energy_eV": 6.84, "bare_electron_affinity_eV": 5.17}, "film": {"formula": "RbSmSe2", "space_group": "R-3m", "lattice_lengths_A": [4.289, 4.289, 23.726], "face": "(0001)", "cells_in_the_ending": 2, "outer_planes_before_relaxing": "Rb, Se₂ at 2.4 Å", "on_the_relaxed_bare_face": "each element's outermost atom lies at a depth of 0.0 Å for Rb, 2.1 Å for Se and 3.7 Å for Sm", "note": "The lattice lengths are the unstrained crystal's, and the bare levels the strained film's.", "hse06_gap_eV": 2.51, "r2scan_rvv10_gap_without_spin_orbit_coupling_eV": 2.19, "spin_orbit_coupling_included": true, "bare_ionisation_energy_eV": 1.85, "bare_electron_affinity_eV": -0.66}, "fit": "6 cells of RbSmSe₂(0001) on 8 of ZrS₂(0001), with [1-100] along [11-20], in 93.7 Å² and 168 atoms; the film is strained by −1.0% and −1.0% in the plane and +0.5% along its normal", "values": {"valence_offset_eV": 1.39, "conduction_offset_eV": 2.23, "work_of_separation_J_per_m2": 0.4, "shortest_distance_across_A": 3.23, "interface_dipole_eV": -3.6, "alignment": "staggered (type II), with the lower conduction edge in ZrS₂ and the higher valence edge in RbSmSe₂"}, "standard_errors": {"valence_offset_eV": 0.2, "conduction_offset_eV": 0.2, "interface_dipole_eV": 0.2}, "definitions": {"valence_offset_eV": "The film's valence edge less the substrate's.", "conduction_offset_eV": "The film's conduction edge less the substrate's.", "work_of_separation_J_per_m2": "The energy to part the interface into two relaxed slabs, with the film still strained.", "shortest_distance_across_A": "The shortest distance between an atom of the substrate and one of the film.", "interface_dipole_eV": "How far joining raises the film's levels against the substrate's, from where a common vacuum level puts them.", "standard_errors": "Rough allowances for tied endings, a field in a slab, charge in r²SCAN's bands or a semimetal's gap on the k-mesh. They aren't statistical, and leave out the method's own error."}, "search": ["the learned potential PET-MAD, with D3's dispersion, relaxed 32 placings, and has a work of separation of 0.64 J/m² for this one", "ZrS₂ ends, before relaxing and in one cell of its face, in S, Zr at 1.4 Å, S at 2.9 Å", "RbSmSe₂(0001) is made neutral by a partly filled outer plane, and ends, before relaxing and in 2 cells of its face, in Rb, Se₂ at 2.4 Å", "the potential has no spin, and was given Y in place of Sm"], "other_endings": [], "bonding": "shortest distance across 3.23 Å (Rb–S, the film's atom first); contacts within 1.17 times their covalent radii and 0.7 Å of both atoms' shortest: Rb–S 8.5 per nm² at 3.23–3.71 Å", "structure": {"cell_A": [[7.356, 0.0, 0.0], [0.0, 12.741, 0.0], [0.0, 0.0, 60.48]], "symbols": "S Zr S S Zr S S Zr S S Zr S S Zr S S Zr S S Zr S S Zr S S Zr S S Zr S S Zr S S Zr S S Zr S S Zr S S Zr S S Zr S S Zr S S Zr S S Zr S S Zr S S Zr S S Zr S S Zr S S Zr S S Zr S S Zr S S Zr S S Zr S S Zr S S Zr S S Zr S S Zr S Rb Se Se Sm Sm Se Se Rb Rb Se Se Sm Sm Se Se Rb Rb Se Se Sm Sm Se Se Rb Rb Se Se Sm Sm Se Se Rb Rb Se Se Sm Sm Se Se Rb Rb Se Se Sm Sm Se Se Rb Rb Se Se Sm Sm Se Se Rb Rb Se Se Sm Sm Se Se Rb Rb Se Se Sm Sm Se Se Rb", "substrate_atoms": 96, "positions_from_the_learned_potential_A": [[1.84, 1.05, 7.1], [7.35, 12.73, 8.53], [7.36, 2.12, 9.97], [1.84, 1.06, 12.89], [0.0, 0.0, 14.33], [0.0, 2.12, 15.77], [1.84, 1.06, 18.75], [0.0, 0.0, 20.19], [0.0, 2.12, 21.63], [1.84, 1.06, 24.58], [7.34, 0.01, 25.98], [7.34, 2.15, 27.45], [5.52, 1.05, 7.1], [3.67, 12.73, 8.53], [3.68, 2.12, 9.97], [5.52, 1.06, 12.89], [3.68, 0.0, 14.33], [3.68, 2.12, 15.77], [5.52, 1.06, 18.75], [3.68, 0.0, 20.19], [3.68, 2.12, 21.63], [5.49, 1.07, 24.57], [3.67, 0.01, 26.02], [3.66, 2.15, 27.48], [3.68, 4.24, 7.1], [1.84, 3.17, 8.53], [1.84, 5.3, 9.97], [3.68, 4.25, 12.89], [1.84, 3.19, 14.33], [1.84, 5.31, 15.77], [3.68, 4.25, 18.75], [1.84, 3.19, 20.19], [1.84, 5.31, 21.63], [3.66, 4.24, 24.55], [1.83, 3.19, 25.98], [1.83, 5.34, 27.42], [1.84, 7.42, 7.1], [7.35, 6.36, 8.53], [7.36, 8.49, 9.97], [1.84, 7.43, 12.89], [7.36, 6.37, 14.33], [7.36, 8.49, 15.77], [1.84, 7.43, 18.75], [7.36, 6.37, 20.19], [7.36, 8.49, 21.63], [1.84, 7.45, 24.51], [7.35, 6.39, 25.92], [7.34, 8.49, 27.41], [7.35, 4.24, 7.1], [5.51, 3.17, 8.53], [5.52, 5.3, 9.97], [7.36, 4.25, 12.89], [5.52, 3.19, 14.33], [5.52, 5.31, 15.77], [7.36, 4.25, 18.75], [5.52, 3.19, 20.19], [5.52, 5.31, 21.63], [7.35, 4.24, 24.55], [5.5, 3.2, 25.98], [5.53, 5.34, 27.4], [5.52, 7.42, 7.1], [3.67, 6.36, 8.53], [3.68, 8.49, 9.97], [5.52, 7.43, 12.89], [3.68, 6.37, 14.33], [3.68, 8.49, 15.77], [5.52, 7.43, 18.75], [3.68, 6.37, 20.19], [3.68, 8.49, 21.63], [5.5, 7.47, 24.53], [3.67, 6.39, 25.93], [3.65, 8.49, 27.44], [3.68, 10.61, 7.1], [1.84, 9.54, 8.53], [1.84, 11.67, 9.97], [3.68, 10.62, 12.89], [1.84, 9.56, 14.33], [1.84, 11.68, 15.77], [3.68, 10.62, 18.75], [1.84, 9.56, 20.19], [1.84, 11.68, 21.63], [3.67, 10.65, 24.56], [1.83, 9.56, 25.93], [1.82, 11.66, 27.46], [7.35, 10.61, 7.1], [5.51, 9.54, 8.53], [5.52, 11.67, 9.97], [7.36, 10.62, 12.89], [5.52, 9.56, 14.33], [5.52, 11.68, 15.77], [7.36, 10.62, 18.75], [5.52, 9.56, 20.19], [5.52, 11.68, 21.63], [7.33, 10.64, 24.55], [5.5, 9.58, 25.99], [5.51, 11.69, 27.46], [1.52, 9.24, 53.38], [3.96, 9.25, 51.28], [0.27, 11.37, 51.29], [6.38, 9.24, 49.76], [2.75, 11.37, 49.74], [1.5, 9.25, 48.19], [5.18, 11.37, 48.19], [0.28, 11.37, 45.83], [3.95, 9.25, 45.83], [2.73, 11.37, 43.46], [6.41, 9.25, 43.46], [5.18, 11.37, 41.85], [1.5, 9.25, 41.85], [0.28, 11.37, 40.24], [3.95, 9.25, 40.24], [6.41, 9.25, 37.88], [2.73, 11.37, 37.88], [1.52, 9.24, 35.58], [5.17, 11.37, 35.59], [3.98, 9.25, 33.96], [0.26, 11.37, 33.98], [6.41, 9.24, 32.5], [2.72, 11.38, 32.49], [1.57, 9.17, 30.21], [1.52, 0.75, 53.38], [3.96, 0.75, 51.28], [0.27, 2.88, 51.29], [6.38, 0.75, 49.76], [2.75, 2.88, 49.74], [1.5, 0.75, 48.19], [5.18, 2.88, 48.19], [0.28, 2.88, 45.83], [3.95, 0.75, 45.83], [2.73, 2.88, 43.46], [6.41, 0.75, 43.46], [5.18, 2.88, 41.85], [1.5, 0.75, 41.85], [0.28, 2.88, 40.24], [3.95, 0.75, 40.24], [6.41, 0.75, 37.88], [2.73, 2.88, 37.88], [1.51, 0.75, 35.59], [5.18, 2.86, 35.62], [3.98, 0.74, 33.97], [0.26, 2.88, 33.98], [6.4, 0.75, 32.5], [2.74, 2.9, 32.54], [1.52, 0.9, 30.21], [1.52, 5.0, 53.38], [3.96, 5.0, 51.28], [0.27, 7.12, 51.29], [6.38, 5.0, 49.76], [2.75, 7.12, 49.74], [1.5, 5.0, 48.19], [5.18, 7.12, 48.19], [0.28, 7.12, 45.83], [3.95, 5.0, 45.83], [2.73, 7.12, 43.46], [6.41, 5.0, 43.46], [5.18, 7.12, 41.85], [1.5, 5.0, 41.85], [0.28, 7.12, 40.24], [3.95, 5.0, 40.24], [6.41, 5.0, 37.88], [2.73, 7.12, 37.88], [1.49, 5.0, 35.61], [5.19, 7.14, 35.62], [3.98, 5.0, 34.07], [0.27, 7.11, 33.97], [6.39, 4.99, 32.52], [2.75, 7.09, 32.52], [3.9, 4.95, 30.16]], "relaxed_positions_A": [[1.84, 1.05, 7.1], [7.35, 12.73, 8.53], [7.36, 2.12, 9.97], [1.84, 1.06, 12.89], [0.0, 0.0, 14.33], [0.0, 2.12, 15.77], [1.84, 1.06, 18.75], [0.0, 0.0, 20.19], [0.0, 2.12, 21.63], [1.83, 1.05, 24.6], [7.33, 0.01, 26.02], [7.34, 2.15, 27.48], [5.52, 1.05, 7.1], [3.67, 12.73, 8.53], [3.68, 2.12, 9.97], [5.52, 1.06, 12.89], [3.68, 0.0, 14.33], [3.68, 2.12, 15.77], [5.52, 1.06, 18.75], [3.68, 0.0, 20.19], [3.68, 2.12, 21.63], [5.49, 1.05, 24.59], [3.67, 0.01, 26.05], [3.66, 2.16, 27.51], [3.68, 4.24, 7.1], [1.84, 3.17, 8.53], [1.84, 5.3, 9.97], [3.68, 4.25, 12.89], [1.84, 3.19, 14.33], [1.84, 5.31, 15.77], [3.68, 4.25, 18.75], [1.84, 3.19, 20.19], [1.84, 5.31, 21.63], [3.66, 4.23, 24.56], [1.83, 3.19, 26.0], [1.83, 5.35, 27.44], [1.84, 7.42, 7.1], [7.35, 6.36, 8.53], [7.36, 8.49, 9.97], [1.84, 7.43, 12.89], [7.36, 6.37, 14.33], [7.36, 8.49, 15.77], [1.84, 7.43, 18.75], [7.36, 6.37, 20.19], [7.36, 8.49, 21.63], [1.84, 7.44, 24.52], [7.35, 6.38, 25.94], [7.34, 8.49, 27.42], [7.35, 4.24, 7.1], [5.51, 3.17, 8.53], [5.52, 5.3, 9.97], [7.36, 4.25, 12.89], [5.52, 3.19, 14.33], [5.52, 5.31, 15.77], [7.36, 4.25, 18.75], [5.52, 3.19, 20.19], [5.52, 5.31, 21.63], [7.35, 4.23, 24.55], [5.51, 3.19, 26.0], [5.53, 5.35, 27.41], [5.52, 7.42, 7.1], [3.67, 6.36, 8.53], [3.68, 8.49, 9.97], [5.52, 7.43, 12.89], [3.68, 6.37, 14.33], [3.68, 8.49, 15.77], [5.52, 7.43, 18.75], [3.68, 6.37, 20.19], [3.68, 8.49, 21.63], [5.51, 7.45, 24.54], [3.67, 6.38, 25.95], [3.65, 8.49, 27.45], [3.68, 10.61, 7.1], [1.84, 9.54, 8.53], [1.84, 11.67, 9.97], [3.68, 10.62, 12.89], [1.84, 9.56, 14.33], [1.84, 11.68, 15.77], [3.68, 10.62, 18.75], [1.84, 9.56, 20.19], [1.84, 11.68, 21.63], [3.67, 10.65, 24.57], [1.83, 9.56, 25.95], [1.82, 11.66, 27.49], [7.35, 10.61, 7.1], [5.51, 9.54, 8.53], [5.52, 11.67, 9.97], [7.36, 10.62, 12.89], [5.52, 9.56, 14.33], [5.52, 11.68, 15.77], [7.36, 10.62, 18.75], [5.52, 9.56, 20.19], [5.52, 11.68, 21.63], [7.33, 10.64, 24.56], [5.5, 9.58, 26.01], [5.51, 11.68, 27.49], [1.52, 9.24, 53.56], [3.97, 9.25, 51.46], [0.28, 11.37, 51.47], [6.39, 9.24, 49.94], [2.76, 11.37, 49.92], [1.51, 9.25, 48.37], [5.19, 11.37, 48.37], [0.28, 11.37, 46.01], [3.96, 9.25, 46.01], [2.73, 11.37, 43.64], [6.41, 9.25, 43.64], [5.19, 11.37, 42.03], [1.51, 9.25, 42.03], [0.28, 11.37, 40.43], [3.96, 9.25, 40.43], [6.41, 9.25, 38.06], [2.73, 11.37, 38.06], [1.52, 9.25, 35.67], [5.18, 11.37, 35.68], [3.98, 9.25, 34.02], [0.27, 11.37, 34.04], [6.42, 9.24, 32.47], [2.73, 11.38, 32.46], [1.58, 9.18, 30.25], [1.52, 0.75, 53.56], [3.97, 0.75, 51.46], [0.28, 2.87, 51.47], [6.39, 0.75, 49.94], [2.76, 2.87, 49.92], [1.51, 0.75, 48.37], [5.19, 2.88, 48.37], [0.28, 2.88, 46.01], [3.96, 0.75, 46.01], [2.73, 2.88, 43.64], [6.41, 0.75, 43.64], [5.19, 2.88, 42.03], [1.51, 0.75, 42.03], [0.28, 2.88, 40.43], [3.96, 0.75, 40.43], [6.41, 0.75, 38.06], [2.73, 2.88, 38.06], [1.51, 0.75, 35.68], [5.19, 2.85, 35.72], [3.97, 0.75, 34.04], [0.26, 2.88, 34.05], [6.41, 0.76, 32.48], [2.74, 2.91, 32.54], [1.51, 0.89, 30.24], [1.52, 4.99, 53.56], [3.97, 5.0, 51.46], [0.28, 7.12, 51.47], [6.39, 5.0, 49.94], [2.76, 7.12, 49.92], [1.51, 5.0, 48.37], [5.19, 7.12, 48.37], [0.28, 7.12, 46.01], [3.96, 5.0, 46.01], [2.73, 7.12, 43.64], [6.41, 5.0, 43.64], [5.19, 7.12, 42.03], [1.51, 5.0, 42.03], [0.28, 7.12, 40.43], [3.96, 5.0, 40.43], [6.41, 5.0, 38.06], [2.73, 7.12, 38.06], [1.49, 5.0, 35.71], [5.19, 7.15, 35.71], [3.97, 5.0, 34.16], [0.27, 7.12, 34.03], [6.38, 4.99, 32.51], [2.75, 7.08, 32.51], [3.93, 4.92, 30.19]], "largest_force_eV_per_A": 0.011}, "notes_on_the_results": {"warnings": ["RbSmSe₂'s bare levels, and so the dipole, are those of its partly filled plane, and may be far from a real surface's. So may the line-up, where the crystals hardly bond.", "In r²SCAN's narrower gaps the two crystals' bands overlap, so charge that passes between them may make the offsets too small.", "The joined cell has rearranged, moving an atom of Rb in RbSmSe₂ by 2.4 Å, and another search could end elsewhere.", "Alone, the slab of RbSmSe₂ has rearranged, moving an atom of Rb by 2.6 Å, much as in the joined cell. Its bare levels are that slab's, and the work is measured against it."]}, "run_times": ["structure search with the learned potential PET-MAD and D3 (168 atoms): 220 s on 16 vCPUs (AMD EPYC).", "r²SCAN+rVV10 potentials and edges of a bulk crystal in our DFT code, 2 runs (3 to 4 atoms): 5 to 11 s each on 16 vCPUs (AMD EPYC, Intel Xeon).", "HSE06 band edges of a bulk crystal in our DFT code (3 atoms): 8 s on 16 vCPUs (AMD EPYC).", "HSE06 band edges of a bulk crystal in our DFT code (4 atoms): 21 s on 16 vCPUs (AMD EPYC).", "r²SCAN+rVV10 relaxation of a slab in our DFT code, 3 runs (72 to 168 atoms): 43 to 1,323 s each on 16 vCPUs (AMD EPYC, Intel Xeon).", "r²SCAN+rVV10 single point of a slab in our DFT code, 3 runs (72 to 168 atoms): 37 to 653 s each on 16 vCPUs (AMD EPYC, Intel Xeon)."]}